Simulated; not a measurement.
{"series": "O replaced by 2 X (0.9 per nm²), on bare amorphous Al₂O₃", "what_changes": "the halogen X", "about": "These values are gathered from the members' own records, and the series may have further members that aren't given here. A pair of members is compared in the methods that have both. The methods disagree on it if two put it in opposite orders, each by more than any stated margin, and it's otherwise too close to tell if one is within that margin. Signs are counted likewise. A percentage is null where the mean size is within the margin. Agreement between methods doesn't show that they're right.", "quantities": [{"quantity": "the mean energy of O(surface) + 2 HX(g) → 2 X(surface) + H₂O(g), in eV", "methods_and_checks": ["r²SCAN+rVV10, on the lowest structures that a search on learned potentials and DFT's relaxations found. A mean or a change counts from the starting surface. RPBE, rev-vdW-DF2 and HSE06 are single points on the r²SCAN+rVV10 structures and lattice, and of those only rev-vdW-DF2 has dispersion. The cell keeps the untreated lattice, so a modified layer can be strained. Energies have no zero-point, thermal or spin–orbit terms, and none is a barrier. These values haven't been checked against measurements."], "members": [{"member": "F", "note": "Back bonds broken in the cell, besides those of the atoms that were exchanged: 2. Added atoms that lie beneath a neighbour: 1. New bonds among the surface's own atoms: 5 Al–O. Its own record lists a doubt.", "r²SCAN+rVV10": -3.25, "RPBE": -2.41, "rev-vdW-DF2": -2.9, "HSE06": -2.92}, {"member": "Cl", "note": "Back bonds broken in the cell, besides those of the atoms that were exchanged: 1. Added atoms that lie beneath a neighbour: 0. New bonds among the surface's own atoms: 2 Al–O.", "r²SCAN+rVV10": -2.23, "RPBE": -1.72, "rev-vdW-DF2": -2.08, "HSE06": -1.96}, {"member": "Br", "note": "Back bonds broken in the cell, besides those of the atoms that were exchanged: 1. Added atoms that lie beneath a neighbour: 0. New bonds among the surface's own atoms: 2 Al–O.", "r²SCAN+rVV10": -2.15, "RPBE": -1.61, "rev-vdW-DF2": -1.99, "HSE06": -1.88}], "agreement": {"margin": 0.03, "all methods": {"on_each_member's_sign": {"agree": 3, "disagree": 0}, "on_each_pair's_order": {"agree": 3, "disagree": 0}}, "RPBE against r²SCAN+rVV10": {"on_each_member's_sign": {"agree": 3, "disagree": 0}, "on_each_pair's_order": {"agree": 3, "disagree": 0}, "mean_difference": 0.63, "mean_absolute_difference_as_percent_of_the_mean_size": 24.8, "mean_absolute_difference_in_changes_between_members_as_percent_of_their_mean_size": 30.0}, "rev-vdW-DF2 against r²SCAN+rVV10": {"on_each_member's_sign": {"agree": 3, "disagree": 0}, "on_each_pair's_order": {"agree": 3, "disagree": 0}, "mean_difference": 0.22, "mean_absolute_difference_as_percent_of_the_mean_size": 8.7, "mean_absolute_difference_in_changes_between_members_as_percent_of_their_mean_size": 18.2}, "HSE06 against r²SCAN+rVV10": {"on_each_member's_sign": {"agree": 3, "disagree": 0}, "on_each_pair's_order": {"agree": 3, "disagree": 0}, "mean_difference": 0.29, "mean_absolute_difference_as_percent_of_the_mean_size": 11.4, "mean_absolute_difference_in_changes_between_members_as_percent_of_their_mean_size": 5.5}}}, {"quantity": "the rise of the vacuum level over the slab's inside, in eV", "methods_and_checks": ["r²SCAN+rVV10, on the lowest structures that a search on learned potentials and DFT's relaxations found. A mean or a change counts from the starting surface. RPBE, rev-vdW-DF2 and HSE06 are single points on the r²SCAN+rVV10 structures and lattice, and of those only rev-vdW-DF2 has dispersion. The cell keeps the untreated lattice, so a modified layer can be strained. Energies have no zero-point, thermal or spin–orbit terms, and none is a barrier. These values haven't been checked against measurements. A rebuilt layer's shift of levels depends on the structure that its search ended in, which all the methods share. In 76 such layers a second search moved it by a mean 22% (0.24 eV) in r²SCAN+rVV10, and by up to 2 eV, with a change of sign. It moved 78 plain overlayers' shifts by a mean 4%, and seven of those by 0.05 to 0.5 eV."], "members": [{"member": "F", "note": "Its own record lists a doubt.", "r²SCAN+rVV10": -0.07, "RPBE": -0.08, "rev-vdW-DF2": -0.07, "HSE06": -0.07}, {"member": "Cl", "r²SCAN+rVV10": 0.66, "RPBE": 0.66, "rev-vdW-DF2": 0.62, "HSE06": 0.68}, {"member": "Br", "r²SCAN+rVV10": 0.64, "RPBE": 0.63, "rev-vdW-DF2": 0.58, "HSE06": 0.65}], "agreement": {"margin": 0.03, "all methods": {"on_each_member's_sign": {"agree": 3, "disagree": 0}, "on_each_pair's_order": {"agree": 2, "disagree": 0, "too_close_to_tell": 1}}, "RPBE against r²SCAN+rVV10": {"on_each_member's_sign": {"agree": 3, "disagree": 0}, "on_each_pair's_order": {"agree": 2, "disagree": 0, "too_close_to_tell": 1}, "mean_difference": -0.00667, "mean_absolute_difference_as_percent_of_the_mean_size": 1.5, "mean_absolute_difference_in_changes_between_members_as_percent_of_their_mean_size": 1.4}, "rev-vdW-DF2 against r²SCAN+rVV10": {"on_each_member's_sign": {"agree": 3, "disagree": 0}, "on_each_pair's_order": {"agree": 2, "disagree": 0, "too_close_to_tell": 1}, "mean_difference": -0.0333, "mean_absolute_difference_as_percent_of_the_mean_size": 7.3, "mean_absolute_difference_in_changes_between_members_as_percent_of_their_mean_size": 8.2}, "HSE06 against r²SCAN+rVV10": {"on_each_member's_sign": {"agree": 3, "disagree": 0}, "on_each_pair's_order": {"agree": 2, "disagree": 0, "too_close_to_tell": 1}, "mean_difference": 0.01, "mean_absolute_difference_as_percent_of_the_mean_size": 2.2, "mean_absolute_difference_in_changes_between_members_as_percent_of_their_mean_size": 2.7}}}]}